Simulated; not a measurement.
{"property": "structure and energy of a dislocation's core", "host": "GaAs", "host_structure": "zinc-blende", "dislocation": "Lomer edge dislocation", "burgers_vector": "1/2⟨110⟩, 4.01 Å long", "line": "⟨110⟩", "glide_plane": "{001}", "form": "5/7 ring (rings as seen along the line)", "series": "The Lomer edge dislocation by host and by form, and the dislocations of GaAs.", "cell": "A periodic cell of 280 atoms, 8.0 Å long along the line, has two straight dislocations of opposite sign. Each lies 20 Å from the nearest other, and the cell was strained to cancel its mean stress, except along the line. The two cores are chemically unlike, and can carry opposite charges, which shifts each one's electrostatic potential.", "method": "Plane-wave PAW DFT, at 0 K, with no vibrations or spin–orbit coupling. Every run has a cutoff of 330 eV (the middle of its fade, and below the program's default for many elements), with the DFT code's larger frozen core for As, and Gaussian smearing of 0.01 eV. r²SCAN relaxed the structures, at its own lattice. The values in HSE06 and a dielectric-dependent r²SCAN hybrid (8.6% exact exchange, which is 1/ε∞ in r²SCAN) are single points on those. Each supercell's energy follows the DFT code's search for lower electronic states, magnetic ones included. Forces are under 0.005 eV/Å on a 1×1×2 k-mesh that is shifted by a quarter step. The final energies and bands are on Γ-centred meshes, of 1×1×6 in r²SCAN, and 1×1×4 in HSE06 and the dielectric-dependent r²SCAN hybrid.", "search": "Classical potentials, fitted to other crystals of this sort or to this one, relaxed 2848 starts from elasticity, some after heating. DFT relaxed 3 of their low or well-known forms. The learned potential PET-MAD then relaxed 320 random leaps from the lowest, and DFT relaxed 1 of its other forms. Only neutral, stoichiometric cells of this period were tried.", "definition": "Energies are for each Å of one dislocation, as the mean of the two. The excess is over the same atoms in the perfect crystal, and depends on this cell. The core's energy is that less the array's anisotropic elastic energy, such that a lone dipole of width d along x has 2 E_core + 2 K ln(d/b). So it depends on the choice of b as the core's radius. The excess volume is the cell's over the crystal's for the same atoms, at the crystal's length along the line. Forms are compared by the core's energy, with r²SCAN's elastic energies in every method.", "known_errors": "This kind of calculation missed its check against measurements. Only 4 of 11 HSE06 level depths were within a factor of 1.5 (median error 61%), and those of partials in CdTe, ZnSe and GaN, which charge each other in these cells, were 680–850% too deep. r²SCAN matched 9 of 11 imaged forms, no better than guessing, missing AlN's edge and GaN's mixed core. Two spacings in CdTe were 1% and 11% too wide. Energies and bond lengths are unchecked. For the lowest forms of 12 partials and Lomer dislocations, a cell with 1.8 times the atoms changed the core's energy by 0.005 eV/Å (2%) on average, and the array's HSE06 gap by 0.05 eV (5%). Split and metallic cores can change several times as much. In 19 random cases, twice as many leaps from another seed found a lower form twice, by up to 0.015 eV/Å (4%), and once missed the first search's, by 0.07 eV/Å (12%). In 58 tests of r²SCAN, PBEsol and RPBE on small cells, these settings gave forces within 0.5% of those at 600 eV with the default cores.", "doubts": ["Some of these results are doubtful; see the notes after them."], "excess_energy_eV_per_ang": {"r²SCAN": 1.047, "HSE06": 1.05, "dielectric-dependent r²SCAN hybrid": 1.081}, "in_r²SCAN": {"core_energy_eV_per_ang": 0.234, "elastic_energy_eV_per_ang": 0.813, "prefactor_K_eV_per_ang": 0.529, "excess_volume_ang3_per_ang": 3.5, "crystal": {"lattice_ang": {"a": 5.669}, "stiffness_GPa": {"C11": 117, "C12": 50, "C44": 60}}}, "forms": {"energy_over_r²SCAN's_lowest_form_eV_per_ang": {"5/7 ring (rings as seen along the line)": {"r²SCAN": 0.0, "HSE06": 0.0, "dielectric-dependent r²SCAN hybrid": 0.0}, "another bonding, which relaxed from the start '6/8 ring' (rings as seen along the line)": {"HSE06": 0.216, "dielectric-dependent r²SCAN hybrid": 0.226}}, "caution": "Some of these results are doubtful; see the notes after them.", "notes_on_the_results": {"caution": ["The forms' two cores ended from 20 to 25 Å apart along x. The elastic term makes up for that only roughly: one 60° core of Si differed by 0.06 eV/Å (18%) between 17 and 21 Å."]}}, "Kohn_Sham_levels": {"about": "In eV above the perfect crystal's valence edge, as the potential at the atoms farthest from the cores places it, and at the mesh's k-points. They include the shifts from the array's strain. Where has_gap is false, bands overlap or are partly filled. bands has up to four filled and four empty ones that reach into the gap (in a magnetic cell each is one spin's), each as its lowest and highest level, its filling, and at its end nearest mid-gap its shares within 2.3 bonds of the As core and the Ga core (where an even spread gives 0.11).", "r²SCAN": {"crystal's_gap": 0.96, "highest_filled_level": 0.24, "lowest_empty_level": 0.36, "has_gap": true}, "HSE06": {"crystal's_gap": 1.36, "highest_filled_level": 0.28, "lowest_empty_level": 0.68, "has_gap": true, "bands": [[-0.16, 0.09, 1.0, 0.0, 0.63], [-0.11, 0.11, 1.0, 0.01, 0.37], [-0.06, 1.0, 0.03, 0.2], [-0.06, 0.28, 1.0, 0.03, 0.2], [0.68, 1.5, 0.0, 0.32, 0.09], [1.19, 1.5, 0.0, 0.32, 0.05], [1.21, 1.75, 0.0, 0.3, 0.0]]}, "dielectric-dependent r²SCAN hybrid": {"crystal's_gap": 1.37, "highest_filled_level": 0.28, "lowest_empty_level": 0.69, "has_gap": true}}, "structure_in_r²SCAN": {"about": "z is along the line, and y normal to {001}. The atoms nearest to a core are given as element, x, y and z in Å from its middle, and Löwdin charge in e (less the cell's mean). Atoms count as bonded within 1.2 times the crystal's bond, and like ones that share no unlike neighbour within 1.22 times their covalent radii's sum and 1.4 bonds (1.5 if both lack a neighbour). A core is named after the element of most of its oddly bonded atoms.", "cell_ang": [[19.91, -20.15, -2.01], [19.91, 20.15, 2.0], [0.0, 0.0, 8.02]], "As core": {"period_ang": 4.01, "in_8.02_ang_of_line": {"rings_of_3_4_5_or_7_atoms": {"5": 4, "7": 4}, "atoms_without_their_four_usual_neighbours": {"As bonded to 1 As and 3 Ga": 4}}, "shortest_and_longest_bonds_ang": {"Ga–As": [2.36, 2.66], "As–As": [2.49, 2.49]}, "least_and_greatest_bond_angle_deg": [93, 127], "least_and_greatest_Voronoi_volume_percent_over_the_crystal's": [-10.4, 18.9], "atoms": ["As 1.24 1.42 4.01 0.01", "As 1.24 1.42 0.00 0.01", "As -1.24 1.42 4.01 0.01", "As -1.24 1.42 0.00 0.01", "Ga 2.71 -0.54 0.00 0.08", "Ga 2.71 -0.54 4.01 0.08", "Ga -2.71 -0.54 0.00 0.08", "Ga -2.71 -0.54 4.01 0.08", "As 2.30 -1.94 2.01 -0.09", "As 2.30 -1.94 6.02 -0.09", "As -2.30 -1.94 2.01 -0.09", "As -2.30 -1.94 6.02 -0.09", "Ga 1.73 2.76 6.02 0.05", "Ga 1.73 2.76 2.01 0.05", "Ga -1.73 2.76 6.02 0.05", "Ga -1.73 2.76 2.01 0.05", "Ga 0.00 -3.28 2.01 0.10", "Ga 0.00 -3.28 6.02 0.10", "As 0.00 4.36 6.02 -0.07", "As 0.00 4.36 2.01 -0.07"]}, "Ga core": {"period_ang": 4.01, "in_8.02_ang_of_line": {"rings_of_3_4_5_or_7_atoms": {"5": 4, "7": 4}, "atoms_without_their_four_usual_neighbours": {"Ga bonded to 3 As and 1 Ga": 4}}, "shortest_and_longest_bonds_ang": {"Ga–As": [2.37, 2.71], "Ga–Ga": [2.43, 2.44]}, "least_and_greatest_bond_angle_deg": [98, 133], "least_and_greatest_Voronoi_volume_percent_over_the_crystal's": [-10.6, 23.7], "atoms": ["Ga -1.21 -1.66 4.00 -0.03", "Ga -1.21 -1.66 8.01 -0.03", "Ga 1.22 -1.66 4.01 -0.03", "Ga 1.22 -1.66 8.01 -0.03", "As 0.00 2.69 2.00 -0.09", "As 0.00 2.69 6.01 -0.09", "Ga -2.43 1.49 6.01 0.09", "Ga -2.43 1.49 2.00 0.09", "Ga 2.44 1.49 6.01 0.09", "Ga 2.44 1.49 2.00 0.09", "As -2.86 0.11 4.01 -0.06", "As -2.86 0.11 8.01 -0.06", "As 2.87 0.11 8.01 -0.06", "As 2.87 0.11 4.00 -0.06", "As -1.82 -2.93 2.00 -0.08", "As -1.82 -2.93 6.01 -0.08", "As 1.83 -2.93 2.00 -0.08", "As 1.83 -2.93 6.01 -0.08", "Ga 0.00 4.21 8.01 0.08", "Ga 0.00 4.21 4.00 0.08", "Ga 0.00 -4.45 6.01 0.06", "Ga 0.00 -4.45 2.00 0.06"]}}, "notes_on_the_results": {"doubts": ["So whatever happens over about 5 Å from a core may owe more to the cell than to a lone dislocation."]}, "run_times": ["r²SCAN relaxations of a clean dipole's atoms and cell, in the DFT code, 3 runs (280 atoms): 1,086 to 4,205 s each on 16 vCPUs (AMD EPYC).", "r²SCAN single point of a clean dipole, with a search for lower electronic states, in the DFT code (280 atoms): 30 s on one H200.", "HSE06 single point of a clean dipole, with a search for lower electronic states, in the DFT code (280 atoms): 40 s on one H200.", "dielectric-dependent r²SCAN hybrid single point of a clean dipole, with a search for lower electronic states, in the DFT code (280 atoms): 55 s on one H100.", "a search for other forms of the cores, with the learned potential PET-MAD, 2 runs (280 atoms): 525 to 594 s each on 16 vCPUs (AMD EPYC).", "r²SCAN single point of the perfect supercell, with a search for lower electronic states, in the DFT code (280 atoms): 22 s on one H200.", "HSE06 single point of the perfect supercell, with a search for lower electronic states, in the DFT code (280 atoms): 34 s on one H200.", "dielectric-dependent r²SCAN hybrid single point of the perfect supercell, with a search for lower electronic states, in the DFT code (280 atoms): 37 s on one H200."]}